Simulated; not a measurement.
{"reaction": "GaF3 + SiH4 → Ga(SiH3)F2 + HF", "what": "Silylation in the gas: the SiH3 of SiH4 takes the place of F on Ga, and that leaves with its H.", "about": "One reaction of two uncharged molecules in the gas. The first is a precursor for atomic layer or chemical vapour deposition, a fragment of one or the product of its earlier exchanges, and the other a co-reactant, etchant, by-product or radical that it may meet. Such reactions run where doses overlap, and are only analogues of those on a surface. The reaction was listed by rule, so the same pair may react faster in another way, and its molecules may never have been made. Each is taken as a monomer, though some, such as BH3 and many of Al's, dimerise. Formulas show which atoms are joined, and no multiple bonds.", "method": {"program": "PySCF 2.15.1, in Gaussian basis sets with density fitting. Elements beyond Kr have scalar-relativistic core potentials, and lighter ones no relativity.", "search": "The learned potential OrbMol-v2 searched each molecule's shapes, conformers and spins. It sought the path from random guesses with the bonds half made, and by drawing the free molecules together, and followed each saddle down on both sides. Isomers of one complex are taken to interconvert freely.", "structures": "The lowest few forms of each molecule and the lowest path's saddles were relaxed in ωB97X-D3(BJ), in def2-TZVP with def2-SVP on C and H. So were that path's intermediates, and the reactants' complex and the deepest one where the potential binds them by over 34 kJ/mol, in one whole spin. That functional also gave the harmonic vibrations (by finite differences), the dipoles, the Mayer bond orders and the Hirshfeld charges, whose free atoms are spherical, spin-restricted Hartree–Fock ones.", "energies": "Single points on those structures in def2-TZVPD, with no counterpoise correction. ωB97M-V is the main method, and each molecule has the spin that is lowest in it. Open shells are unrestricted, and so is a singlet saddle, pair's complex or molecule with a partly filled d shell, where ωB97X-D3(BJ) finds that lower. Those states were tested for stability only in that functional, from which the others start. The d⁰ molecules of Cr, Ru and Os were tested too, unless a doubt says otherwise, but are taken as open shells only where all four functionals prefer that by 8 kJ/mol or more, since exact exchange favours it. Other singlet molecules are restricted and untested. r²SCAN has no exact exchange, and usually puts barriers too low. Spin–orbit coupling is left out, but for the levels of free O, OH and halogen atoms, which are from separate first-order PBE0 runs in our DFT code.", "CCSD(T)": "On restricted Hartree–Fock orbitals with a frozen core, in def2-TZVPP, plus MP2's change on going to def2-QZVPP. It isn't extrapolated to a complete basis. Transition metals' outer s and p shells, and the d shells of Ga to Br and In to I, are correlated in these valence bases with no counterpoise correction, which overbinds their saddles and complexes (by up to 26 kJ/mol, or 39%, in a few tests in MP2).", "thermal_terms": "Ideal gases at 1 bar, of rigid rotors with unscaled harmonic vibrations, each in one conformer. The entropy of modes under about 100 cm⁻¹ is damped by Grimme's formula. All the methods share these terms.", "rates": "Transition-state theory from the free reactants over each saddle, with Eckart's tunnelling. That is in series with their meeting, as hard spheres 5 Å across, and with the products' parting, by detailed balance with such a meeting (or for a single product, with its falling apart at kT/h). They're forward rates, in the limit of high pressure, with any complex in a steady state. An error of 10 kJ/mol changes one eightfold at 300 °C. The shared entropies' error can be tenfold too, and isn't in the spread."}, "known_errors": ["Against measurements on small molecules, ωB97M-V missed three of our five marks. Its reaction enthalpies are off by 7 kJ/mol on average (8%) in 27 cases with no transition metal, which passed, and by 20 (24%) in 14 with one, which missed. Its 16 rates of abstraction are off threefold on average, which passed. Its 12 other rates are off twentyfold, and their changes between like cases by 106%, which missed. The worst are its only two of transition metals: Ti(NMe2)4 with NH3 is ten million times too slow, for no known reason, and Fe(CO)4 with H2, which changes spin, 20,000 times too fast. Its 20 activation energies are off by 7 kJ/mol (42%), which missed. In that order CCSD(T), which lacks that Ti case, is off by 6%, 16%, elevenfold, eightfold and 21%. Four more cases have no calculated rate. Nearly all the rates are of silanes and germanes, and none is of Mo, W, Ru, Rh or Ir, nor of an exchange between centres, a silylation, an addition to an oxo or a transfer of O.", "In 47 random cases with a rate, most of them small, a separate search from other random starts gave one over ten times higher in 1 (2%), by 300,000 times, and over ten times lower in 2.", "DFT refines only the potential's lowest saddle for a stage, unless that fails. "], "molecules": {"GaF3": {"spin": "singlet", "reacting_bonds": ["Ga–F 1.73 Å, order 1.06"], "charges_e": ["Ga +0.83"], "dipole_D": 0.02, "symmetry_number": 6}, "SiH4": {"spin": "singlet", "reacting_bonds": ["H–Si 1.48 Å, order 0.96"], "dipole_D": 0.0, "symmetry_number": 12}, "Ga(SiH3)F2": {"spin": "singlet", "reacting_bonds": ["Ga–Si 2.37 Å, order 0.96"], "charges_e": ["Ga +0.57"], "dipole_D": 3.57, "symmetry_number": 1}, "HF": {"spin": "singlet", "reacting_bonds": ["H–F 0.93 Å, order 0.97"], "dipole_D": 1.9, "symmetry_number": 1}}, "reaction_enthalpy_at_298_K_kJ_mol": {"ωB97M-V": 30.2, "PW6B95-D3(BJ)": 26.6, "PBE0-D3(BJ)": 18.6, "r²SCAN-D4": 31.6, "CCSD(T)": 32.0, "range": "13.4 kJ/mol, 48% of their mean size", "signs": "agree"}, "of_which_zero_point_kJ_mol": 2.2, "reaction_entropy_at_298_K_J_mol_K": 27.4, "ωB97M-V_reaction_free_energy_at_1_bar_kJ_mol": {"100 °C": 20.3, "200 °C": 17.8, "300 °C": 15.1, "400 °C": 12.4}, "paths": [{"whole_spin": "singlet", "tries": 216, "path": "The lowest found. A lower one may exist.", "stages": [{"saddle_between": "the reactants' complex and the products' complex, by descents in DFT", "imaginary_mode_cm-1": "1203i", "enthalpy_over_the_free_reactants_at_298_K_kJ_mol": {"ωB97M-V": 113.8, "PW6B95-D3(BJ)": 108.2, "PBE0-D3(BJ)": 92.2, "r²SCAN-D4": 87.3, "CCSD(T)": 118.6, "range": "31.3 kJ/mol, 30% of their mean size", "signs": "agree"}, "of_which_zero_point_kJ_mol": -2.6, "entropy_at_298_K_J_mol_K": -122.7, "parting": ["Ga–F 1.94 Å, order 0.55", "H–Si 1.88 Å, order 0.39"], "forming": ["Ga–Si 2.56 Å, order 0.55", "H–F 1.21 Å, order 0.38"], "other_bonds_between_the_two": ["Ga–H 1.81 Å, order 0.17"], "charge_on_the_first_reactants_atoms_e": -0.17, "structure_Å": "Ga 0.00 0.00 0.00; F -0.40 -1.20 -1.20; F 1.63 0.95 -0.45; F -0.06 -0.40 1.69; Si -1.15 2.24 -0.48; H -2.35 1.44 -0.12; H 0.63 1.62 -0.52; H -1.00 3.35 0.49; H -1.27 2.71 -1.87"}], "lowest_complexes_found": [{"what": "the reactants' complex", "enthalpy_over_the_free_reactants_at_298_K_kJ_mol": {"ωB97M-V": -30.0, "PW6B95-D3(BJ)": -30.5, "PBE0-D3(BJ)": -31.8, "r²SCAN-D4": -36.8, "range": "6.8 kJ/mol, 21% of their mean size", "signs": "agree"}, "entropy_at_298_K_J_mol_K": -107.0, "parting": ["Ga–F 1.75 Å, order 0.96", "H–Si 1.53 Å, order 0.73"], "forming": ["Ga–Si 2.98 Å, order 0.14", "H–F 2.71 Å, order 0.00"], "other_bonds_between_the_two": ["Ga–H 1.91 Å, order 0.21"], "charge_on_the_first_reactants_atoms_e": -0.2}]}], "rates": {"°C": [100, 200, 300, 400], "log10_rate_constant_cm3_per_molecule_and_s": {"ωB97M-V": [-28.3, -25.0, -22.7, -21.1], "PW6B95-D3(BJ)": [-27.5, -24.4, -22.2, -20.6], "PBE0-D3(BJ)": [-25.3, -22.6, -20.7, -19.4], "r²SCAN-D4": [-24.6, -22.0, -20.3, -19.0], "CCSD(T)": [-29.0, -25.5, -23.1, -21.4], "range": [4.4, 3.5, 2.8, 2.4]}, "ωB97M-V_log10_chance_per_collision": [-19.0, -15.7, -13.4, -11.8], "ωB97M-V_limited_at_300_°C_by": "a saddle", "ωB97M-V_tunnelling_factor_at_the_highest_saddle": [2.9, 1.9, 1.5, 1.3]}, "run_times": ["search over shapes, conformers and spins, with the learned potential OrbMol-v2, 4 runs (2 to 7 atoms): 12 to 22 s each on 4 vCPUs (AMD EPYC, Intel Xeon).", "ωB97X-D3(BJ) relaxations and vibrations, and single points in four functionals, in PySCF, 3 runs (2 to 5 atoms): 10 to 86 s each on 4 vCPUs (AMD EPYC, Intel Xeon).", "ωB97X-D3(BJ) relaxations and vibrations, and single points in four functionals, in PySCF (7 atoms): 134 s on 8 vCPUs (AMD EPYC).", "search for a reaction's path, with the learned potential OrbMol-v2, 2 runs (9 atoms): 221 to 243 s each on 16 vCPUs (AMD EPYC).", "ωB97X-D3(BJ) saddle search and vibrations, and single points in four functionals, in PySCF (9 atoms): 617 s on 8 vCPUs (AMD EPYC).", "ωB97X-D3(BJ) relaxation of a complex, its vibrations, and single points in four functionals, in PySCF (9 atoms): 326 s on 8 vCPUs (AMD EPYC).", "CCSD(T) in a triple-zeta basis, and MP2 in that and a quadruple-zeta one, in PySCF, 2 runs (7 to 9 atoms): 175 to 518 s each on 8 vCPUs (AMD EPYC, Intel Xeon).", "CCSD(T) in a triple-zeta basis, and MP2 in that and a quadruple-zeta one, in PySCF, 3 runs (2 to 5 atoms): 4 to 91 s each on 4 vCPUs (AMD EPYC, Intel Xeon)."]}